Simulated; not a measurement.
{"reaction": "Si(CH3)3(N(CH3)2) + H → Si(CH3)3(N(CH2)(CH3)) + H2", "what": "Abstraction in the gas: H takes H from C.", "about": "One reaction of two uncharged molecules in the gas. The first is a precursor for atomic layer or chemical vapour deposition, a fragment of one or the product of its earlier exchanges, and the other a co-reactant, etchant, by-product or radical that it may meet. Such reactions run where doses overlap, and are only analogues of those on a surface. The reaction was listed by rule, so the same pair may react faster in another way, and its molecules may never have been made. Each is taken as a monomer, though some, such as BH3 and many of Al's, dimerise. Formulas show which atoms are joined, and no multiple bonds.", "method": {"program": "PySCF 2.15.1, in Gaussian basis sets with density fitting. Elements beyond Kr have scalar-relativistic core potentials, and lighter ones no relativity.", "search": "The learned potential OrbMol-v2 searched each molecule's shapes, conformers and spins. It sought the path from random guesses with the bonds half made, and by drawing the free molecules together, and followed each saddle down on both sides. Isomers of one complex are taken to interconvert freely.", "structures": "The lowest few forms of each molecule and the lowest path's saddles were relaxed in ωB97X-D3(BJ), in def2-TZVP with def2-SVP on C and H. So were that path's intermediates, and the reactants' complex and the deepest one where the potential binds them by over 34 kJ/mol, in one whole spin. That functional also gave the harmonic vibrations (by finite differences), the dipoles, the Mayer bond orders and the Hirshfeld charges, whose free atoms are spherical, spin-restricted Hartree–Fock ones.", "energies": "Single points on those structures in def2-TZVPD, with no counterpoise correction. ωB97M-V is the main method, and each molecule has the spin that is lowest in it. Open shells are unrestricted, and so is a singlet saddle, pair's complex or molecule with a partly filled d shell, where ωB97X-D3(BJ) finds that lower. Those states were tested for stability only in that functional, from which the others start. The d⁰ molecules of Cr, Ru and Os were tested too, unless a doubt says otherwise, but are taken as open shells only where all four functionals prefer that by 8 kJ/mol or more, since exact exchange favours it. Other singlet molecules are restricted and untested. r²SCAN has no exact exchange, and usually puts barriers too low. Spin–orbit coupling is left out, but for the levels of free O, OH and halogen atoms, which are from separate first-order PBE0 runs in our DFT code.", "CCSD(T)": "On restricted Hartree–Fock orbitals with a frozen core, in def2-TZVPP, plus MP2's change on going to def2-QZVPP. It isn't extrapolated to a complete basis. Transition metals' outer s and p shells, and the d shells of Ga to Br and In to I, are correlated in these valence bases with no counterpoise correction, which overbinds their saddles and complexes (by up to 26 kJ/mol, or 39%, in a few tests in MP2).", "thermal_terms": "Ideal gases at 1 bar, of rigid rotors with unscaled harmonic vibrations, each in one conformer. The entropy of modes under about 100 cm⁻¹ is damped by Grimme's formula. All the methods share these terms.", "rates": "Transition-state theory from the free reactants over each saddle, with Eckart's tunnelling. That is in series with their meeting, as hard spheres 5 Å across, and with the products' parting, by detailed balance with such a meeting (or for a single product, with its falling apart at kT/h). They're forward rates, in the limit of high pressure, with any complex in a steady state. An error of 10 kJ/mol changes one eightfold at 300 °C. The shared entropies' error can be tenfold too, and isn't in the spread."}, "known_errors": ["Against measurements on small molecules, ωB97M-V missed three of our five marks. Its reaction enthalpies are off by 7 kJ/mol on average (8%) in 27 cases with no transition metal, which passed, and by 20 (24%) in 14 with one, which missed. Its 16 rates of abstraction are off threefold on average, which passed. Its 12 other rates are off twentyfold, and their changes between like cases by 106%, which missed. The worst are its only two of transition metals: Ti(NMe2)4 with NH3 is ten million times too slow, for no known reason, and Fe(CO)4 with H2, which changes spin, 20,000 times too fast. Its 20 activation energies are off by 7 kJ/mol (42%), which missed. In that order CCSD(T), which lacks that Ti case, is off by 6%, 16%, elevenfold, eightfold and 21%. Four more cases have no calculated rate. Nearly all the rates are of silanes and germanes, and none is of Mo, W, Ru, Rh or Ir, nor of an exchange between centres, a silylation, an addition to an oxo or a transfer of O.", "In 47 random cases with a rate, most of them small, a separate search from other random starts gave one over ten times higher in 1 (2%), by 300,000 times, and over ten times lower in 2.", "DFT refines only the potential's lowest saddle for a stage, unless that fails. "], "molecules": {"Si(CH3)3(N(CH3)2)": {"spin": "singlet", "reacting_bonds": ["C–H 1.10 Å, order 0.96"], "charges_e": ["C -0.07"], "dipole_D": 0.31, "symmetry_number": 1}, "H": {"spin": "doublet", "dipole_D": 0.0, "symmetry_number": 1}, "Si(CH3)3(N(CH2)(CH3))": {"spin": "doublet", "dipole_D": 1.08, "symmetry_number": 1}, "H2": {"spin": "singlet", "reacting_bonds": ["H–H 0.76 Å, order 1.00"], "dipole_D": 0.0, "symmetry_number": 2}}, "reaction_enthalpy_at_298_K_kJ_mol": {"ωB97M-V": -54.0, "PW6B95-D3(BJ)": -59.4, "PBE0-D3(BJ)": -50.6, "r²SCAN-D4": -68.2, "CCSD(T)": -55.0, "range": "17.6 kJ/mol, 31% of their mean size", "signs": "agree"}, "of_which_zero_point_kJ_mol": -9.5, "reaction_entropy_at_298_K_J_mol_K": 26.3, "ωB97M-V_reaction_free_energy_at_1_bar_kJ_mol": {"100 °C": -63.9, "200 °C": -66.9, "300 °C": -70.0, "400 °C": -73.3}, "paths": [{"whole_spin": "doublet", "tries": 200, "path": "The lowest found. A lower one may exist.", "stages": [{"saddle_between": "the reactants' complex and the products' complex, by descents on the potential, whose saddle is like this one", "imaginary_mode_cm-1": "1120i", "enthalpy_over_the_free_reactants_at_298_K_kJ_mol": {"ωB97M-V": 9.7, "PW6B95-D3(BJ)": -1.2, "PBE0-D3(BJ)": -5.3, "r²SCAN-D4": -22.3, "range": "32.0 kJ/mol, 332% of their mean size", "signs": "differ"}, "of_which_zero_point_kJ_mol": -5.4, "entropy_at_298_K_J_mol_K": -94.7, "parting": ["C–H 1.27 Å, order 0.61"], "forming": ["H–H 1.07 Å, order 0.35"], "charge_on_the_first_reactants_atoms_e": 0.07, "spin_on_them": 0.49, "structure_Å": "C 0.00 0.00 0.00; H 0.71 0.80 -0.27; H 0.29 -0.91 -0.56; H -1.00 0.31 -0.35; N 0.00 -0.22 1.44; C 1.26 -0.57 1.96; H 2.08 0.05 1.56; H 1.59 -1.74 1.59; H 1.29 -0.61 3.05; Si -1.48 -0.82 2.17; C -1.93 -2.49 1.46; H -2.11 -2.42 0.38; H -1.12 -3.22 1.62; H -2.85 -2.89 1.93; C -2.85 0.40 1.83; H -3.07 0.49 0.76; H -2.60 1.40 2.22; H -3.78 0.06 2.33; C -1.20 -0.97 4.01; H -2.15 -1.23 4.51; H -0.84 -0.02 4.45; H -0.47 -1.76 4.26; H 1.78 -2.74 1.26"}]}], "rates": {"°C": [100, 200, 300, 400], "log10_rate_constant_cm3_per_molecule_and_s": {"ωB97M-V": [-12.4, -12.0, -11.8, -11.5], "PW6B95-D3(BJ)": [-11.0, -10.9, -10.8, -10.8], "PBE0-D3(BJ)": [-10.6, -10.6, -10.5, -10.5], "r²SCAN-D4": [-8.8, -9.0, -9.1, -9.2], "range": [3.6, 3.0, 2.7, 2.3]}, "ωB97M-V_log10_chance_per_collision": [-3.7, -3.4, -3.2, -3.0], "ωB97M-V_limited_at_300_°C_by": "a saddle", "ωB97M-V_tunnelling_factor_at_the_highest_saddle": [2.1, 1.6, 1.4, 1.3]}, "run_times": ["search over shapes, conformers and spins, with the learned potential OrbMol-v2, 3 runs (2 to 22 atoms): 12 to 74 s each on 4 vCPUs (AMD EPYC, Intel Xeon).", "ωB97X-D3(BJ) relaxations and vibrations, and single points in four functionals, in PySCF, 2 runs (21 to 22 atoms): 660 to 1,014 s each on 8 vCPUs (AMD EPYC).", "ωB97X-D3(BJ) relaxations and vibrations, and single points in four functionals, in PySCF, 2 runs (1 to 2 atoms): 3 to 8 s each on 4 vCPUs (AMD EPYC).", "search for a reaction's path, with the learned potential OrbMol-v2, 2 runs (23 atoms): 459 to 517 s each on 16 vCPUs (AMD EPYC, Intel Xeon).", "ωB97X-D3(BJ) saddle search and vibrations, and single points in four functionals, in PySCF (23 atoms): 1,519 s on 8 vCPUs (AMD EPYC).", "CCSD(T) in a triple-zeta basis, and MP2 in that and a quadruple-zeta one, in PySCF, 2 runs (21 to 22 atoms): 2,165 to 13,246 s each on 32 vCPUs (AMD EPYC).", "CCSD(T) in a triple-zeta basis, and MP2 in that and a quadruple-zeta one, in PySCF, 2 runs (1 to 2 atoms): 2 to 4 s each on 4 vCPUs (AMD EPYC)."]}